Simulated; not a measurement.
{"formula": "Y6CuS4", "space_group": "Cmcm", "property": "Bader charges", "method": {"name": "r²SCAN, with Bader's analysis of the density", "program": "our DFT code", "known_error": "In our tests on over 100 crystals, our DFT code's and VASP's mean charges of an element differed by 0.01 e in the median, and by about 0.3 e at most, in perchlorates, where our DFT code's match a calculation with all the electrons."}, "notes": ["Sites are numbered by element in the order of the structure's list, and are given only where an element's atoms differ by 0.05 e or more.", "A Bader charge is not an oxidation state: in a salt it's usually smaller, and in an alloy it also counts how the atoms share the space.", "Our own script averages the atoms' charges, and gives any maximum of the density on a bond between two like atoms of a non-metal or metalloid to those atoms.", "Electrons between the atoms, as in an electride, count as an atom's unless the density has a maximum there."], "structure": {"cell": {"a": 3.886, "b": 12.807, "c": 20.106}, "sites": [["Y", "4a", 0, 0, 0], ["Y", "4c", 0, 0.1727, 0.25], ["Y", "8f", 0, 0.2738, 0.5872], ["Y", "8f", 0, 0.449, 0.1646], ["Cu", "4c", 0, 0.8396, 0.25], ["S", "8f", 0, 0.0881, 0.1233], ["S", "8f", 0, 0.3607, 0.0394]], "relaxed_in": "r²SCAN", "starting_structure": "a guess, made by putting other elements into another crystal's structure, and relaxing or resizing it with learned potentials"}, "values": {"mean_charges_e": {"Y": 1.54, "Cu": -2.39, "S": -1.72}, "charges_of_unlike_sites_e": {"Y1": 1.75, "Y2": 1.42, "Y3": 1.67, "Y4": 1.37, "S1": -1.74, "S2": -1.69}, "mean_basin_volumes_Å3": {"Y": 17.8, "Cu": 36.2, "S": 26.8}}, "ground_state": {"method": "r²SCAN", "program": "our DFT code", "energy_above_hull_meV_per_atom": 0, "magnetic_order": "none"}, "run_times": {"this_property": ["Our DFT code, r²SCAN single point with Bader charges (22 atoms, 216 k-points): 27 s on 16 vCPUs (AMD EPYC)."]}}